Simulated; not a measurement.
{"formula": "BaSr12", "space_group": "I4/m", "property": "plasma frequency and Fermi velocity", "method": {"name": "r²SCAN", "program": "The DFT code and BoltzTraP2 26.3.1", "known_error": "In our tests on 28 metals, its plasma frequencies missed the measured ones by 13% in the median and were mostly too high, most of all in the magnets Fe and FeSn, at 1.7 and 2.6 times the measured."}, "notes": ["BoltzTraP2 interpolated the bands from 2256 irreducible k-points. The sums over the Fermi surface are at 300 K, without spin–orbit coupling. The plasma frequency is Drude's, unscreened. All electrons are taken to have one mean free path λ, which isn't calculated. Correlations that make electrons heavier are left out.", "These are the figures of the magnetic order that is given, and can change much with that order."], "caution": "The crystal's structure or ground state is in some doubt; see the notes after the results.", "structure": {"cell": {"a": 15.739, "c": 6.097}, "sites": [["Ba", "2a", 0, 0, 0], ["Sr", "8h", 0.0754, 0.3842, 0], ["Sr", "8h", 0.1554, 0.7677, 0], ["Sr", "8h", 0.305, 0.5376, 0]], "relaxed_in": "r²SCAN", "starting_structure": "a guess, made by putting other elements into another crystal's structure, and relaxing or resizing it with learned potentials"}, "values": {"plasma_frequency_eV": 2.64, "rms_fermi_velocity_1e5_m_per_s": 4.64, "resistivity_times_mean_free_path_1e-16_ohm_m2": 34.5, "lowest_plasma_frequency_eV": 2.6, "highest_plasma_frequency_eV": 2.7, "resistivity_times_mean_free_path_along_best_axis_1e-16_ohm_m2": 33.7, "resistivity_times_mean_free_path_along_worst_axis_1e-16_ohm_m2": 35.0, "spin_polarisation_of_current_percent": 21}, "ground_state": {"method": "r²SCAN", "program": "dft", "energy_above_hull_meV_per_atom": 10, "magnetic_order": "ferromagnetic"}, "notes_on_the_results": {"notes": ["The plasma frequency is 2.60 eV in the ab plane and 2.70 along c, with a root mean square of 2.64.", "The resistivity times λ is 35.0 × 10⁻¹⁶ Ω m² in the ab plane and 33.7 along c, with a harmonic mean of 34.5.", "The mean plasma frequency is 2.05 eV for the majority spin and 1.66 eV for the minority spin, which add in squares. In these sums the two spins have 0.35 and 0.37 states per eV and atom, with root-mean-square velocities of 5.20 and 4.05 × 10⁵ m/s. With one relaxation time, the current's spin polarisation is 21%, in favour of the majority spin.", "The remaining notes are on the crystal's structure and ground state.", "DFT often gives a metal weak moments that the real one lacks, so this one's may not be real."]}, "run_times": {"this_property": ["r²SCAN single point with band energies, 13 runs (13 atoms, 160 k-points, spin-polarised): from 88 s (bands at 53 k-points) to 3.2 min (bands at 752 k-points) on 16 vCPUs (AMD EPYC), summing to 31 min.", "BoltzTraP2, band interpolation and Boltzmann transport, 6 runs (13 atoms, 28 bands): from 3 s (143 irreducible k-points) to 31 s (2,256 irreducible k-points) on 4 vCPUs (AMD EPYC), summing to 55 s.", "Together these used 8.3 vCPU-hours."]}}